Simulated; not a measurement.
{"formula": "ScHfIr", "space_group": "Pnma", "property": "orbital make-up of the electronic states", "method": {"name": "r²SCAN, with Löwdin's projections of the states", "program": "our DFT code", "known_error": "In our tests on 61 crystals, our DFT code and VASP agreed within 0.05 eV on a centre and 1 point on a share nine times in ten, but another choice of orbitals often changes a share by 10 to 60% of itself, and typically moves a centre by 0.1 eV, or by 0.3 for an early metal's d and 0.7 for a metal's p."}, "notes": ["Our DFT code projects the states on free atoms' orbitals, made orthogonal by Löwdin's method, and our own script averages over energy, so counts and shares are approximate.", "A shell's centre is the mean energy of the middle 80% of its filled states, over all its element's atoms, and its marks are the means around their 10% and 90% points. Its count includes its share of the bonds, so a formally empty shell has one too.", "Energies are from the Fermi level, and states are counted down to −12 eV, or −17 for Sc 3d and Hf 5d. A shell may have gaps between its marks, so its centre is a mean and needn't be a level. Weight in a distant band can pull a mark far out, and the centre too.", "Densities of states are of both spins, and are converged to about 5%, except beside narrow peaks and in dips. Those at the Fermi level are averaged over about 0.1 eV, so beside a steep edge they take in its tail.", "The rest of the states lies in shells that aren't named, such as most elements' outer s, or in no orbital, as between the atoms. Most metals' empty p shells aren't projected on, so their neighbours' counts and shares take in part of that weight.", "The d shell of Sc is wide enough to take in part of the neighbours' states, so its weight in the filled states and at the Fermi level can be too high.", "These states are calculated without spin–orbit coupling, which would split Hf 5d and Ir 5d."], "structure": {"cell": {"a": 6.654, "b": 4.494, "c": 8.03}, "sites": [["Sc", "4c", 0.011, 0.25, 0.1759], ["Hf", "4c", 0.1473, 0.25, 0.5788], ["Ir", "4c", 0.253, 0.25, 0.9116]], "relaxed_in": "r²SCAN", "starting_structure": "a guess, made by putting other elements into another crystal's structure, and relaxing or resizing it with learned potentials"}, "values": {"filled_shells": {"Sc 3d": {"electrons_per_atom": 1.7, "centre_eV": -1.97, "lower_mark_eV": -4.1, "upper_mark_eV": -0.2}, "Hf 5d": {"electrons_per_atom": 3.1, "centre_eV": -2.38, "lower_mark_eV": -4.2, "upper_mark_eV": -0.3}, "Ir 5d": {"electrons_per_atom": 8.0, "centre_eV": -3.11, "lower_mark_eV": -4.0, "upper_mark_eV": -2.1}}, "states_at_the_fermi_level_per_eV_per_atom": 0.88, "mean_states_per_eV_per_atom_in_ranges_from_the_fermi_level": {"−1.5 to 0 eV": 0.64, "−0.3 to 0 eV": 0.86, "0 to 0.3 eV": 0.82, "0 to 1.5 eV": 0.74}, "shares_at_the_fermi_level_percent": {"Hf 5d": 35, "Sc 3d": 33, "Ir 5d": 8, "the rest": 23}, "states_at_the_fermi_level_per_eV_per_atom_of_its_element": {"Sc 3d": 0.87, "Hf 5d": 0.93, "Ir 5d": 0.22}}, "ground_state": {"method": "r²SCAN", "program": "our DFT code", "energy_above_hull_meV_per_atom": 0, "magnetic_order": "none"}, "notes_on_the_results": {"notes": ["Within 1.5 eV of the Fermi level the density of states, per eV and atom and averaged over about 0.1 eV, is highest (1.46) at +1.40 eV. Within 1.5 eV of the Fermi level it is lowest (0.35) at −1.20 eV."]}, "run_times": {"this_property": ["Our DFT code, r²SCAN single point with density of states (12 atoms, 240 k-points, 1,200-point k-mesh for the density of states): 55 s on 16 vCPUs (AMD EPYC)."]}}